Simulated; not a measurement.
{"formula": "Pd2Ge3", "space_group": "Pnma", "property": "orbital make-up of the electronic states", "method": {"name": "r²SCAN, with Löwdin's projections of the states", "program": "our DFT code", "known_error": "In our tests on 61 crystals, our DFT code and VASP agreed within 0.05 eV on a centre and 1 point on a share nine times in ten, but another choice of orbitals often changes a share by 10 to 60% of itself, and typically moves a centre by 0.1 eV, or by 0.3 for an early metal's d and 0.7 for a metal's p."}, "notes": ["Our DFT code projects the states on free atoms' orbitals, made orthogonal by Löwdin's method, and our own script averages over energy, so counts and shares are approximate.", "A shell's centre is the mean energy of the middle 80% of its filled states, over all its element's atoms, and its marks are the means around their 10% and 90% points. Its count includes its share of the bonds, so a formally empty shell has one too.", "Energies are from the Fermi level, and states are counted down to −12 eV, or −17 for Ge 4s and Ge 4p. A shell may have gaps between its marks, so its centre is a mean and needn't be a level. Weight in a distant band can pull a mark far out, and the centre too.", "Densities of states are of both spins, and are converged to about 5%, except beside narrow peaks and in dips. Those at the Fermi level are averaged over about 0.1 eV, so beside a steep edge they take in its tail.", "The rest of the states lies in shells that aren't named, such as most elements' outer s, or in no orbital, as between the atoms. Most metals' empty p shells aren't projected on, so their neighbours' counts and shares take in part of that weight."], "values": {"filled_shells": {"Pd 4d": {"electrons_per_atom": 9.2, "centre_eV": -3.97, "lower_mark_eV": -5.9, "upper_mark_eV": -2.3}, "Ge 4s": {"electrons_per_atom": 1.5, "centre_eV": -8.46, "lower_mark_eV": -11.1, "upper_mark_eV": -2.6}, "Ge 4p": {"electrons_per_atom": 2.5, "centre_eV": -3.49, "lower_mark_eV": -7.8, "upper_mark_eV": -0.8}}, "states_at_the_fermi_level_per_eV_per_atom": 0.19, "mean_states_per_eV_per_atom_in_ranges_from_the_fermi_level": {"−1.5 to 0 eV": 0.39, "−0.3 to 0 eV": 0.22, "0 to 0.3 eV": 0.21, "0 to 1.5 eV": 0.32}, "shares_at_the_fermi_level_percent": {"Ge 4p": 62, "Pd 4d": 22, "Ge 4s": 11, "the rest": 6}, "states_at_the_fermi_level_per_eV_per_atom_of_its_element": {"Pd 4d": 0.1, "Ge 4s": 0.034, "Ge 4p": 0.2}}, "structure": {"cell": {"a": 16.778, "b": 3.245, "c": 6.328}, "sites": [["Pd", "4c", 0.0036, 0.25, 0.1918], ["Pd", "4c", 0.3303, 0.25, 0.2013], ["Ge", "4c", 0.0696, 0.25, 0.5484], ["Ge", "4c", 0.2723, 0.25, 0.8344], ["Ge", "4c", 0.3875, 0.25, 0.579]], "relaxed_in": "r²SCAN", "starting_structure": "a guess, made by putting other elements into another crystal's structure, and relaxing or resizing it with learned potentials"}, "ground_state": {"method": "r²SCAN", "program": "our DFT code", "energy_above_hull_meV_per_atom": 78, "magnetic_order": "none"}, "notes_on_the_results": {"notes": ["Within 1.5 eV of the Fermi level the density of states, per eV and atom and averaged over about 0.1 eV, is highest (0.53) at −1.35 eV. Within 1.5 eV of the Fermi level it is lowest (0.19) at the Fermi level."]}, "run_times": {"this_property": ["Our DFT code, r²SCAN single point with density of states (20 atoms, 198 k-points, 880-point k-mesh for the density of states): 85 s on 16 vCPUs (AMD EPYC)."]}}